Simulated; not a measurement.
{"formula": "La3(SeO3)4F", "space_group": "P6_3mc", "property": "phonon spectrum", "method": {"name": "harmonic phonons by finite displacements in r²SCAN", "program": "Our DFT code for the forces and phonopy 4.13 for the interpolation, with our own scripts for the force constants and sums", "known_error": "In our tests of r²SCAN, 11 of 136 crystals with a measured structure had an imaginary mode, and in 7 crystals whose lowest mode was at 20i to 73i cm⁻¹, VASP's lay within 9 cm⁻¹ of it."}, "notes": ["The force constants are from frozen waves at 4 distinct wavevectors, on a superlattice that is at least 14 Å across.", "The LO–TO splitting is from Born charges and ε∞ found by perturbation theory in our DFT code with r²SCAN.", "The optical frequencies at Γ are without the shift of the longitudinal modes.", "The zone's boundary is listed only where a wave doubles the cell.", "The dispersion's lines are in the reciprocal axes of the conventional cell, and run from Γ up to the wave that doubles the primitive cell. A point with * is interpolated, which is least sure for the lowest branches, and can make a real mode imaginary. At ζ = 0 the longitudinal modes have their shift for that direction. Only the lowest and the highest modes are listed, and … stands for the rest.", "A negative frequency is an imaginary one.", "The remaining notes are on the crystal's structure and ground state.", "The gap in r²SCAN is typically 20 to 30% too narrow, by our tests."], "caution": "Some of these results are doubtful; see the notes after them.", "structure": {"cell": {"a": 10.752, "c": 7.313}, "sites": [["La", "6c", 0.4638, 0.5362, 0], ["Se", "2b", "1/3", "2/3", 0.4265], ["Se", "6c", 0.1567, 0.8433, 0.7675], ["O", "6c", 0.1818, 0.8182, 0.9912], ["O", "6c", 0.4157, 0.5843, 0.3222], ["O", "12d", 0.0841, 0.414, 0.6974], ["F", "2b", "1/3", "2/3", 0.9572]], "relaxed_in": "r²SCAN", "starting_structure": "a guess, made by putting other elements into another crystal's structure, and relaxing or resizing it with learned potentials"}, "values": {"has_imaginary_modes": true, "most_imaginary_frequency_cm-1": -14, "most_imaginary_at": "Γ", "highest_frequency_cm-1": 862, "optical_frequencies_at_gamma_cm-1": [-14, 47, 47, 63, 74, 74, 76, 76, 87, 87, 94, 95, 95, 100, 104, 105, 105, 116, 119, 120, 120, 124, 124, 131, 131, 133, 140, 140, 141, 146, 147, 150, 151, 151, 152, 152, 153, 165, 166, 166, 171, 171, 180, 180, 183, 183, 183, 194, 196, 196, 197, 197, 199, 206, 207, 220, 220, 220, 224, 231, 231, 238, 238, 250, 250, 309, 309, 313, 313, 335, 335, 345, 345, 346, 361, 361, 362, 362, 363, 404, 416, 424, 424, 427, 427, 442, 442, 455, 455, 460, 467, 467, 481, 674, 674, 677, 677, 710, 713, 714, 714, 726, 729, 729, 757, 758, 758, 807, 807, 809, 810, 836, 836, 841, 841, 843, 857], "highest_longitudinal_frequency_at_gamma_cm-1": 862, "frequencies_at_zone_boundary_cm-1": {"M": [-3, 31, 40, 48, 51, 58, 58, 62, 68, 71, 82, 91, 91, 95, 101, 102, 105, 113, 114, 115, 119, 119, 122, 125, 125, 128, 129, 129, 134, 138, 139, 139, 141, 142, 144, 146, 150, 152, 153, 157, 159, 166, 169, 170, 172, 174, 175, 183, 185, 186, 188, 191, 193, 200, 201, 201, 210, 212, 214, 220, 225, 226, 237, 238, 244, 250, 250, 250, 308, 313, 314, 315, 341, 341, 343, 348, 352, 354, 354, 359, 360, 364, 408, 410, 422, 429, 430, 435, 448, 449, 455, 455, 460, 460, 472, 477, 674, 679, 687, 692, 708, 710, 721, 725, 726, 728, 744, 750, 756, 795, 805, 812, 812, 822, 831, 835, 841, 841, 852, 853], "L": [38, 38, 45, 45, 59, 59, 75, 75, 80, 80, 86, 86, 91, 91, 98, 98, 102, 102, 110, 110, 111, 111, 121, 121, 129, 129, 132, 132, 140, 140, 141, 141, 146, 146, 147, 147, 154, 154, 159, 159, 166, 166, 171, 171, 172, 172, 181, 181, 187, 187, 188, 188, 193, 193, 196, 196, 206, 206, 215, 215, 217, 217, 230, 230, 247, 247, 250, 250, 313, 313, 314, 314, 341, 341, 343, 343, 355, 355, 356, 356, 364, 364, 409, 409, 427, 427, 427, 427, 449, 449, 453, 453, 465, 465, 478, 478, 677, 677, 689, 689, 708, 708, 724, 724, 727, 727, 748, 748, 782, 782, 785, 785, 817, 817, 834, 834, 842, 842, 845, 845], "A": [46, 46, 46, 46, 63, 63, 71, 71, 71, 71, 79, 79, 84, 84, 94, 94, 94, 94, 105, 105, 105, 105, 111, 111, 130, 130, 130, 130, 144, 144, 146, 146, 150, 150, 150, 150, 159, 159, 169, 169, 169, 169, 171, 171, 180, 180, 180, 180, 180, 180, 188, 188, 188, 188, 195, 195, 197, 197, 222, 222, 222, 222, 239, 239, 245, 245, 245, 245, 313, 313, 313, 313, 339, 339, 339, 339, 359, 359, 359, 359, 363, 363, 410, 410, 425, 425, 425, 425, 454, 454, 455, 455, 455, 455, 487, 487, 677, 677, 677, 677, 711, 711, 722, 722, 722, 722, 762, 762, 782, 782, 782, 782, 814, 814, 835, 835, 835, 835, 852, 852]}, "dispersion_cm-1": {"(ζ, 0, 0)": {"ζ = 0": [-14, 0, 0, 0, 47, 47, 63, 74, 74, 76, 76, 87, 87, 94, 95, 96, 100, 104, 105, 105, 116, "…", 836, 841, 841, 843, 844, 857], "ζ = 1/4*": [-9, 20, 25, 35, 48, 51, 67, 70, 70, 72, 77, 88, 89, 94, 96, "…", 837, 841, 842, 848, 856], "ζ = 1/2": [-3, 31, 40, 48, 51, 58, 58, 62, 68, 71, 82, 91, 91, 95, 101, "…", 831, 835, 841, 841, 852, 853]}, "(ζ, ζ, 0)": {"ζ = 0": [-14, 0, 0, 0, 47, 47, 63, 74, 74, 76, 76, 87, 87, 94, 95, 96, 100, 104, 105, 105, 116, "…", 836, 841, 841, 843, 844, 857], "ζ = 1/3*": [33, 33, 40, 40, 50, 52, 63, 67, 69, 69, 85, 85, 95, 98, 104, 104, 104, 107, 107, 116, 116, 122, 122, "…", 824, 833, 835, 835, 850, 850, 852], "ζ = 1/2": [-3, 31, 40, 48, 51, 58, 58, 62, 68, 71, 82, 91, 91, 95, 101, "…", 831, 835, 841, 841, 852, 853]}, "(0, 0, ζ)": {"ζ = 0": [-14, 0, 0, 0, 47, 47, 63, 74, 74, 76, 76, 87, 87, 94, 95, 95, 100, 104, 105, 105, 119, 119, 120, 120, "…", 818, 836, 836, 841, 841, 843, 862], "ζ = 1/4*": [26, 26, 31, 47, 49, 49, 65, 72, 72, 77, 77, 84, 84, 91, 94, 95, 96, 96, 104, 104, 115, 117, "…", 817, 836, 836, 838, 838, 845, 859], "ζ = 1/2": [46, 46, 46, 46, 63, 63, 71, 71, 71, 71, 79, 79, 84, 84, 94, 94, 94, 94, 105, 105, 105, 105, 111, 111, 130, 130, 130, 130, 144, 144, 146, 146, 150, 150, 150, 150, 159, 159, 169, 169, 169, 169, 171, 171, "…", 762, 762, 782, 782, 782, 782, 814, 814, 835, 835, 835, 835, 852, 852]}}, "density_of_states": {"bin_width_cm-1": 50, "percent_of_modes": [4, 9, 16, 17, 10, 1, 7, 5, 6, 5, 0, 0, 0, 3, 6, 3, 7, 1], "percent_imaginary": "<0.1"}, "mean_frequency_cm-1": null, "zero_point_energy_meV_per_atom": null, "vibrational_entropy_J_per_K_mol_atoms": null, "isochoric_heat_capacity_J_per_K_mol_atoms": null}, "ground_state": {"method": "r²SCAN", "program": "our DFT code", "energy_above_hull_meV_per_atom": 0, "magnetic_order": "none"}, "notes_on_the_results": {"notes": ["There are imaginary modes at 2 of the 4 wavevectors that were calculated. The lowest calculated mode is 14i cm⁻¹ at Γ. It has 39% of its kinetic energy on La, 37% on Se and 24% on O, and moves the atoms mostly perpendicular to c. So the crystal would probably distort at 0 K, unless zero-point motion prevents it. Heat can make such a structure stable, which harmonic phonons can't show.", "The sums over the modes don't count as values, since they need every mode to be real. With every imaginary mode taken as a real one of the same size, the sums over the zone give a mean frequency of 327 cm⁻¹, a zero-point energy of 60.9 meV per atom, and at 298 K an entropy of 24.5 and a heat capacity of 19.6 J/(K·mol of atoms). The lowest gap in the spectrum runs from 261 to 308 cm⁻¹."]}, "run_times": {"this_property": ["Our DFT code, r²SCAN single point (40 atoms, 48 k-points): 81 s on 4 vCPUs (AMD EPYC).", "Our DFT code, r²SCAN single point, 105 runs: from 34 s (40 atoms, 48 k-points) to 1.8 min (80 atoms, 24 k-points) on 16 vCPUs (AMD EPYC), summing to 2.1 h.", "Our DFT code, r²SCAN DFPT permittivity and Born charges with their ground state (40 atoms, 36 k-points, further k-points of its own for the field's response): 36 s on 16 vCPUs (AMD EPYC).", "phonopy, phonon spectrum and thermal properties from given force constants (40 atoms): 8 s on 4 vCPUs (AMD EPYC).", "phonopy, phonon density of states from given force constants (40 atoms): 3 s on 4 vCPUs (AMD EPYC).", "phonopy, phonon dispersion from given force constants (40 atoms): 3 s on 4 vCPUs (AMD EPYC).", "Together these used 33 vCPU-hours."]}}